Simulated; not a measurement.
{"reaction": "NiCl2 + H2 → NiH2Cl2", "what": "Oxidative addition in the gas: the metal inserts into the H–H bond of H2.", "about": "One reaction of two uncharged molecules in the gas. The first is a precursor for atomic layer or chemical vapour deposition, a fragment of one or the product of its earlier exchanges, and the other a co-reactant, etchant, by-product or radical that it may meet. Such reactions run where doses overlap, and are only analogues of those on a surface. The reaction was listed by rule, so the same pair may react faster in another way, and its molecules may never have been made. Each is taken as a monomer, though some, such as BH3 and many of Al's, dimerise. Formulas show which atoms are joined, and no multiple bonds.", "method": {"program": "PySCF 2.15.1, in Gaussian basis sets with density fitting. Elements beyond Kr have scalar-relativistic core potentials, and lighter ones no relativity.", "search": "The learned potential OrbMol-v2 searched each molecule's shapes, conformers and spins. It sought the path from random guesses with the bonds half made, and by drawing the free molecules together, and followed each saddle down on both sides. Isomers of one complex are taken to interconvert freely.", "structures": "The lowest few forms of each molecule and the lowest path's saddles were relaxed in ωB97X-D3(BJ), in def2-TZVP with def2-SVP on C and H. So were that path's intermediates, and the reactants' complex and the deepest one where the potential binds them by over 34 kJ/mol, in one whole spin. That functional also gave the harmonic vibrations (by finite differences), the dipoles, the Mayer bond orders and the Hirshfeld charges, whose free atoms are spherical, spin-restricted Hartree–Fock ones.", "energies": "Single points on those structures in def2-TZVPD, with no counterpoise correction. ωB97M-V is the main method, and each molecule has the spin that is lowest in it. Open shells are unrestricted, and so is a singlet saddle, pair's complex or molecule with a partly filled d shell, where ωB97X-D3(BJ) finds that lower. Those states were tested for stability only in that functional, from which the others start. The d⁰ molecules of Cr, Ru and Os were tested too, unless a doubt says otherwise, but are taken as open shells only where all four functionals prefer that by 8 kJ/mol or more, since exact exchange favours it. Other singlet molecules are restricted and untested. r²SCAN has no exact exchange, and usually puts barriers too low. Spin–orbit coupling is left out, but for the levels of free O, OH and halogen atoms, which are from separate first-order PBE0 runs in our DFT code.", "CCSD(T)": "On restricted Hartree–Fock orbitals with a frozen core, in def2-TZVPP, plus MP2's change on going to def2-QZVPP. It isn't extrapolated to a complete basis. Transition metals' outer s and p shells, and the d shells of Ga to Br and In to I, are correlated in these valence bases with no counterpoise correction, which overbinds their saddles and complexes (by up to 26 kJ/mol, or 39%, in a few tests in MP2).", "thermal_terms": "Ideal gases at 1 bar, of rigid rotors with unscaled harmonic vibrations, each in one conformer. The entropy of modes under about 100 cm⁻¹ is damped by Grimme's formula. All the methods share these terms."}, "known_errors": ["Against measurements on small molecules, ωB97M-V missed three of our five marks. Its reaction enthalpies are off by 7 kJ/mol on average (8%) in 27 cases with no transition metal, which passed, and by 20 (24%) in 14 with one, which missed. Its 16 rates of abstraction are off threefold on average, which passed. Its 12 other rates are off twentyfold, and their changes between like cases by 106%, which missed. The worst are its only two of transition metals: Ti(NMe2)4 with NH3 is ten million times too slow, for no known reason, and Fe(CO)4 with H2, which changes spin, 20,000 times too fast. Its 20 activation energies are off by 7 kJ/mol (42%), which missed. In that order CCSD(T), which lacks that Ti case, is off by 6%, 16%, elevenfold, eightfold and 21%. Four more cases have no calculated rate. Nearly all the rates are of silanes and germanes, and none is of Mo, W, Ru, Rh or Ir, nor of an exchange between centres, a silylation, an addition to an oxo or a transfer of O.", "In 47 random cases with a rate, most of them small, a separate search from other random starts gave one over ten times higher in 1 (2%), by 300,000 times, and over ten times lower in 2.", "DFT refines only the potential's lowest saddle for a stage, unless that fails. "], "caution": "Some of these results are doubtful; see the notes after them.", "molecules": {"NiCl2": {"spin": "triplet", "charges_e": ["Ni +0.41"], "dipole_D": 0.01, "symmetry_number": 2}, "H2": {"spin": "singlet", "reacting_bonds": ["H–H 0.76 Å, order 1.00"], "dipole_D": 0.0, "symmetry_number": 2}, "NiH2Cl2": {"spin": "quintet", "reacting_bonds": ["Ni–H 1.76 Å, order 0.46", "Ni–H 1.75 Å, order 0.46"], "charges_e": ["Ni +0.24"], "dipole_D": 1.1, "symmetry_number": 2}}, "the_parted_bond_in_the_product": "H–H 2.84 Å, order 0.00", "reaction_enthalpy_at_298_K_kJ_mol": {"ωB97M-V": 404.9, "PW6B95-D3(BJ)": 384.3, "PBE0-D3(BJ)": 366.6, "r²SCAN-D4": 318.6, "CCSD(T)": 398.9, "range": "86.3 kJ/mol, 23% of their mean size", "signs": "agree"}, "of_which_zero_point_kJ_mol": -10.5, "reaction_entropy_at_298_K_J_mol_K": -70.1, "ωB97M-V_reaction_free_energy_at_1_bar_kJ_mol": {"100 °C": 431.0, "200 °C": 437.7, "300 °C": 444.2, "400 °C": 450.5}, "paths": [{"whole_spin": "triplet", "tries": 240, "path": "None was found, which doesn't show that the reaction is slow."}, {"whole_spin": "quintet", "tries": 192, "path": "The lowest found, which DFT didn't confirm whole, so it has no rate. A lower one may exist.", "stages": [{"no_saddle_in_DFT": "The potential has one between the reactants' complex and an intermediate with both the old and the new bonds. DFT converged one from it, but its descents didn't reach those minima.", "electronic_energy_of_the_potentials_saddle_over_the_free_reactants_kJ_mol": {"ωB97M-V": 533.5, "PW6B95-D3(BJ)": 508.3, "PBE0-D3(BJ)": 492.4, "r²SCAN-D4": 459.6, "range": "73.9 kJ/mol, 15% of their mean size", "signs": "agree"}}, {"no_saddle_in_DFT": "The potential has one between an intermediate with both the old and the new bonds and the product. DFT converged one from it, but its descents didn't reach those minima.", "electronic_energy_of_the_potentials_saddle_over_the_free_reactants_kJ_mol": {"ωB97M-V": 429.9, "PW6B95-D3(BJ)": 406.4, "PBE0-D3(BJ)": 388.5, "r²SCAN-D4": 337.3, "range": "92.6 kJ/mol, 24% of their mean size", "signs": "agree"}}]}], "doubts": ["Some of these results are doubtful; see the notes after them."], "notes_on_the_results": {"caution": ["No triplet minimum was found for NiH2Cl2. In ωB97X-D3(BJ) every such start rearranged, the best to a form at least 421 kJ/mol lower, in which a new H–H bond has formed. So the values below are for a high-lying quintet, and not for what the pair would really form."], "doubts": ["CCSD(T) is unsure for NiH2Cl2, whose T1 diagnostic is 0.065.", "In ωB97X-D3(BJ) NiH2Cl2 has a triplet form at least 421 kJ/mol lower, in which a new H–H bond has formed, so it may not last."]}, "run_times": ["search over shapes, conformers and spins, with the learned potential OrbMol-v2, 3 runs (2 to 5 atoms): 12 to 40 s each on 4 vCPUs (AMD EPYC, Intel Xeon).", "ωB97X-D3(BJ) relaxations and vibrations, and single points in four functionals, in PySCF, 2 runs (3 to 5 atoms): 596 to 995 s each on 16 vCPUs (AMD EPYC).", "ωB97X-D3(BJ) relaxations and vibrations, and single points in four functionals, in PySCF (2 atoms): 8 s on 4 vCPUs (AMD EPYC).", "search for a reaction's path, with the learned potential OrbMol-v2, 4 runs (5 atoms): 49 to 128 s each on 16 vCPUs (AMD EPYC, Intel Xeon).", "ωB97X-D3(BJ) saddle search and vibrations, and single points in four functionals, in PySCF, 2 runs (5 atoms): 1,779 to 4,125 s each on 4 vCPUs (AMD EPYC).", "CCSD(T) in a triple-zeta basis, and MP2 in that and a quadruple-zeta one, in PySCF, 2 runs (3 to 5 atoms): 410 to 941 s each on 8 vCPUs (AMD EPYC).", "CCSD(T) in a triple-zeta basis, and MP2 in that and a quadruple-zeta one, in PySCF (2 atoms): 4 s on 4 vCPUs (AMD EPYC)."]}